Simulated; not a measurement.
{"material": "I-42m Cu₂CdGeSe₄(001) on I4₁/amd BaCu₂O₂(001)", "family": "junctions of semiconductors and insulators", "design": {"substrate": "BaCu2O2", "film": "Cu2CdGeSe4", "fit": 1}, "method": "One abrupt interface between two stoichiometric slabs in vacuum, at 0 K, with the film strained to the substrate. Each crystal was relaxed beforehand in r²SCAN+rVV10 in VASP. The learned potential PET-MAD ranked its faces and endings, and with D3 chose the arrangement, and but for a ferromagnet set the film's thinning and inner displacements and each slab's far face, which DFT holds as they are. r²SCAN+rVV10 in our DFT code (PAW, 480 eV, dipole correction) relaxed up to 6 Å on each side of the interface, and the same atoms of each slab alone, for up to three pairs of endings. The values are those of the pair with the highest work of separation less what its two cuts cost in the potential. Band edges are those of the unstrained bulk crystals in HSE06, plus any spin–orbit shift from r²SCAN in VASP, lined up by the atoms' potentials in each slab's middle, and followed to the interface along any field there.", "check_against_measurements": {"summary": "The valence offsets were compared with published measurements on 103 pairs, whatever face was measured, and the conduction offsets on 40, many of them derived from measured gaps. They were 0.91 and 0.93 eV off (root mean square). Half of the valence offsets were within 0.38 eV, but 19 missed by over 1 eV, and the worst by 3.9 eV. Sorted afterwards, those with a face that is said to be made neutral by a partly filled plane, or with a warning of a field, did no better than predicting no change, and those with a gap of over 6 eV were about 1.2 eV off. The work and the dipole are unchecked. About a fifth of the library was added after this comparison: most of its magnets, ordered alloys and semimetals, every crystal of over 24 atoms, and those with Pr, Nd or a noble gas.", "properties": {"valence offset": {"bar": "missed, with a mean error in a change of 0.92 eV, against a bar of 0.35 and 1.76 for predicting no change", "least_change_taken_as_resolved": "0.95 eV"}, "conduction offset": {"bar": "missed, with a mean error in a change of 0.70 eV, against a bar of 0.35 and 1.42 for predicting no change", "least_change_taken_as_resolved": "0.95 eV"}}}, "warnings": ["Nothing tests whether the two crystals would react, or whether this interface could be grown. Other faces, endings or oxygen contents can give very different values."], "caution": "Some of these results are doubtful; see the notes after them.", "substrate": {"formula": "BaCu2O2", "space_group": "I4_1/amd", "lattice_lengths_A": [5.693, 5.693, 10.027], "face": "(001)", "cells_in_the_ending": 1, "outer_planes_before_relaxing": "Cu, BaO₂ at 1.3 Å, Cu₂ at 2.5 Å", "hse06_gap_eV": 2.58, "spin_orbit_coupling_included": true, "bare_ionisation_energy_eV": 4.2, "bare_electron_affinity_eV": 1.61}, "film": {"formula": "Cu2CdGeSe4", "space_group": "I-42m", "lattice_lengths_A": [5.754, 5.754, 11.037], "face": "(001)", "cells_in_the_ending": 1, "outer_planes_before_relaxing": "Cu, Se₂ at 1.3 Å, CdGe at 2.8 Å", "hse06_gap_eV": 0.83, "spin_orbit_coupling_included": true, "bare_ionisation_energy_eV": 5.27, "bare_electron_affinity_eV": 4.45}, "fit": "1 cell of Cu₂CdGeSe₄(001) on 1 of BaCu₂O₂(001), with [100] along [100], in 32.4 Å² and 72 atoms; the film is strained by −1.1% and −1.1% in the plane and +1.5% along its normal", "values": {"valence_offset_eV": 0.34, "conduction_offset_eV": -1.42, "work_of_separation_J_per_m2": 1.07, "shortest_distance_across_A": 1.9, "interface_dipole_eV": 1.41, "alignment": "straddling (type I), with the lower conduction edge in Cu₂CdGeSe₄ and the higher valence edge in Cu₂CdGeSe₄"}, "standard_errors": {}, "definitions": {"valence_offset_eV": "The film's valence edge less the substrate's.", "conduction_offset_eV": "The film's conduction edge less the substrate's.", "work_of_separation_J_per_m2": "The energy to part the interface into two relaxed slabs, with the film still strained.", "shortest_distance_across_A": "The shortest distance between an atom of the substrate and one of the film.", "interface_dipole_eV": "How far joining raises the film's levels against the substrate's, from where a common vacuum level puts them."}, "search": ["the learned potential PET-MAD, with D3's dispersion, relaxed 32 placings, and has a work of separation of 1.09 J/m² for this one", "BaCu₂O₂ ends, before relaxing and in one cell of its face, in Cu, BaO₂ at 1.3 Å, Cu₂ at 2.5 Å", "Cu₂CdGeSe₄ ends, before relaxing and in one cell of its face, in Cu, Se₂ at 1.3 Å, CdGe at 2.8 Å"], "other_endings": [], "bonding": "shortest distance across 1.90 Å (Cu–O, the film's atom first); contacts within 1.17 times their covalent radii and 0.7 Å of both atoms' shortest: Cu–O 3.1 per nm² at 1.90 Å, Se–Cu 3.1 per nm² at 2.40 Å, Cu–Cu 3.1 per nm² at 2.54 Å, Se–Ba 3.1 per nm² at 3.17 Å", "structure": {"cell_A": [[5.693, 0.0, 0.0], [0.0, 5.693, 0.0], [0.0, 0.0, 53.76]], "symbols": "Cu O Ba O Cu Cu O Ba O Cu Cu O Ba O Cu Cu O Ba O Cu Cu O Ba O Cu Cu O Ba O Cu Cu O Ba O Cu Cu O Ba O Cu Cu Se Se Cd Ge Se Se Cu Cu Se Se Cd Ge Se Se Cu Cu Se Se Cd Ge Se Se Cu Cu Se Se Cd Ge Se Se Cu", "substrate_atoms": 40, "positions_from_the_learned_potential_A": [[5.68, 1.82, 6.77], [5.66, 0.02, 6.74], [2.85, 5.62, 6.7], [2.84, 2.89, 7.12], [4.2, 2.9, 8.32], [1.48, 2.89, 8.31], [5.69, 2.95, 9.38], [5.69, 0.01, 9.34], [2.84, 0.01, 9.42], [2.84, 4.25, 10.57], [2.85, 1.44, 10.58], [2.85, 2.85, 11.78], [0.0, 2.85, 11.88], [5.69, 5.69, 11.99], [1.42, 0.0, 13.14], [4.27, 0.0, 13.14], [2.85, 0.0, 14.29], [2.85, 2.85, 14.39], [5.69, 2.85, 14.49], [0.0, 1.42, 15.64], [0.0, 4.27, 15.64], [0.0, 0.0, 16.79], [2.85, 0.0, 16.9], [2.85, 2.85, 17.0], [4.27, 2.85, 18.15], [1.42, 2.85, 18.15], [0.0, 2.85, 19.3], [0.0, 0.0, 19.4], [2.85, 5.69, 19.51], [2.86, 4.27, 20.67], [2.86, 1.42, 20.66], [2.86, 2.85, 21.81], [0.03, 2.86, 21.92], [5.67, 0.03, 21.97], [1.37, 0.02, 23.15], [4.22, 0.02, 23.08], [2.81, 0.05, 24.22], [2.93, 2.9, 24.49], [5.68, 2.77, 24.46], [5.64, 4.62, 24.96], [3.27, 4.21, 47.06], [1.84, 0.23, 47.0], [4.7, 2.5, 47.0], [0.43, 4.21, 45.53], [3.28, 1.36, 45.45], [1.95, 2.69, 43.95], [4.59, 0.03, 43.95], [0.43, 1.36, 42.67], [3.27, 4.21, 42.68], [4.8, 2.89, 41.38], [1.74, 5.52, 41.39], [3.27, 1.36, 39.87], [0.43, 4.2, 39.87], [4.81, 5.52, 38.36], [1.74, 2.89, 38.36], [3.27, 4.21, 37.07], [0.43, 1.36, 37.07], [1.95, 0.04, 35.78], [4.59, 2.67, 35.78], [0.42, 4.2, 34.27], [3.27, 1.36, 34.27], [1.96, 2.68, 32.75], [4.59, 0.04, 32.75], [0.44, 1.35, 31.45], [3.27, 4.2, 31.49], [4.82, 2.92, 30.2], [1.77, 5.52, 30.18], [3.37, 1.34, 28.7], [0.45, 4.21, 28.67], [4.73, 5.37, 27.04], [1.61, 2.69, 27.34], [0.01, 1.37, 25.74]], "relaxed_positions_A": [[5.68, 1.82, 6.77], [5.66, 0.02, 6.74], [2.85, 5.62, 6.7], [2.84, 2.89, 7.12], [4.2, 2.9, 8.32], [1.48, 2.89, 8.31], [5.69, 2.95, 9.38], [5.69, 0.01, 9.34], [2.84, 0.01, 9.42], [2.84, 4.25, 10.57], [2.85, 1.44, 10.58], [2.85, 2.85, 11.78], [0.0, 2.85, 11.88], [5.69, 5.69, 11.99], [1.42, 0.0, 13.14], [4.27, 0.0, 13.14], [2.85, 0.0, 14.29], [2.85, 2.85, 14.39], [5.69, 2.85, 14.49], [0.0, 1.42, 15.64], [0.0, 4.27, 15.64], [0.0, 0.0, 16.79], [2.85, 0.0, 16.9], [2.85, 2.85, 17.0], [4.27, 2.85, 18.15], [1.42, 2.85, 18.15], [0.0, 2.85, 19.3], [0.0, 0.0, 19.4], [2.85, 5.69, 19.51], [2.86, 4.27, 20.66], [2.85, 1.42, 20.66], [2.86, 2.85, 21.81], [0.03, 2.85, 21.91], [5.67, 0.02, 21.98], [1.37, 0.01, 23.16], [4.23, 0.0, 23.1], [2.81, 0.03, 24.23], [2.91, 2.88, 24.48], [5.65, 2.78, 24.48], [5.65, 4.64, 24.93], [3.26, 4.22, 47.06], [1.84, 0.24, 46.99], [4.7, 2.51, 46.99], [0.43, 4.22, 45.53], [3.27, 1.37, 45.45], [1.95, 2.7, 43.94], [4.59, 0.04, 43.94], [0.42, 1.37, 42.67], [3.27, 4.22, 42.67], [4.8, 2.9, 41.38], [1.74, 5.53, 41.38], [3.27, 1.37, 39.87], [0.42, 4.21, 39.87], [4.8, 5.53, 38.36], [1.74, 2.9, 38.36], [3.27, 4.22, 37.07], [0.42, 1.37, 37.07], [1.95, 0.05, 35.78], [4.59, 2.68, 35.78], [0.42, 4.21, 34.27], [3.27, 1.37, 34.27], [1.96, 2.68, 32.75], [4.59, 0.05, 32.75], [0.44, 1.35, 31.45], [3.26, 4.22, 31.49], [4.82, 2.94, 30.22], [1.78, 5.54, 30.17], [3.41, 1.36, 28.68], [0.46, 4.22, 28.67], [4.71, 5.35, 27.03], [1.59, 2.67, 27.35], [-0.01, 1.35, 25.74]], "largest_force_eV_per_A": 0.017}, "notes_on_the_results": {"known_limit": "An outer plane is only partly filled on Cu₂CdGeSe₄(001) (which keeps Cu of a plane of Cu₂) and BaCu₂O₂(001) (which keeps Cu of a plane of Cu₂). Such a face's bare levels may be far from a real surface's, and so may the line-up where the crystals hardly bond. The comparison with measurements didn't count these among its partly filled polar planes. Our DFT code often warns that a k-mesh, which is shifted off Γ, lacks the crystal's symmetry. For 107 bulk crystals with that warning, the HSE06 gaps were within 0.1 eV of VASP's. Its effect on the slabs is untested. "}, "run_times": ["structure search with the learned potential PET-MAD and D3 (72 atoms): 218 s on 16 vCPUs (AMD EPYC).", "r²SCAN+rVV10 potentials and edges of a bulk crystal in our DFT code, 2 runs (8 to 10 atoms): 6 to 15 s each on 16 vCPUs (AMD EPYC).", "HSE06 band edges of a bulk crystal in our DFT code, 2 runs (8 to 10 atoms): 7 to 19 s each on 16 vCPUs (AMD EPYC).", "r²SCAN+rVV10 relaxation of a slab in our DFT code, 3 runs (32 to 72 atoms): 83 to 397 s each on 16 vCPUs (AMD EPYC, Intel Xeon).", "r²SCAN+rVV10 single point of a slab in our DFT code, 3 runs (32 to 72 atoms): 21 to 106 s each on 16 vCPUs (AMD EPYC, Intel Xeon)."]}